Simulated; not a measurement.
{"material": "Cmc2₁ BaZnF₄(110) on P-3m1 CaZn₂P₂(10-11)", "family": "junctions of semiconductors and insulators", "design": {"substrate": "CaZn2P2", "film": "BaZnF4", "fit": 1}, "method": "One abrupt interface between two stoichiometric slabs in vacuum, at 0 K, with the film strained to the substrate. Indices are on the axes of each space group's standard setting. Each crystal was relaxed beforehand in r²SCAN+rVV10 in VASP. The learned potential PET-MAD ranked its faces and endings, and with D3 chose the arrangement, and but for magnetic metals and some other magnets set the film's thinning and inner displacements and each slab's far face, which DFT holds as they are. r²SCAN+rVV10 in our DFT code (PAW, 480 eV, dipole correction) relaxed up to 6 Å on each side of the interface, and the same atoms of each slab alone, for up to three pairs of endings. The values are those of the pair with the highest work of separation less the cost of its two cuts, which is the potential's less what the bare slabs gain in DFT. Band edges are those of the unstrained bulk crystals in HSE06, plus any spin–orbit shift from r²SCAN in VASP, lined up by the atoms' potentials in each slab's middle, and followed to the interface along any field there.", "check_against_measurements": {"summary": "The valence offsets were compared with published measurements on 103 pairs, whatever face was measured, and the conduction offsets on 40, many of them derived from measured gaps. They were 0.91 and 0.93 eV off (root mean square). Half of the valence offsets were within 0.38 eV, but 19 missed by over 1 eV, and the worst by 3.9 eV. Sorted afterwards, those with a face that is said to be made neutral by a partly filled plane, or with a warning of a field, did no better than predicting no change, and those with a gap of over 6 eV were about 1.2 eV off. The work and the dipole are unchecked. About a fifth of the library was added after this comparison: most of its magnets, ordered alloys and semimetals, every crystal of over 24 atoms, and those with Pr, Nd or a noble gas.", "properties": {"valence offset": {"bar": "missed, with a mean error in a change of 0.92 eV, against a bar of 0.35 and 1.76 for predicting no change", "least_change_taken_as_resolved": "0.95 eV"}, "conduction offset": {"bar": "missed, with a mean error in a change of 0.70 eV, against a bar of 0.35 and 1.42 for predicting no change", "least_change_taken_as_resolved": "0.95 eV"}}}, "known_limit": "Our DFT code often warns that a k-mesh, which is shifted off Γ, lacks the crystal's symmetry. For 107 bulk crystals with that warning, the HSE06 gaps were within 0.1 eV of VASP's. Its effect on the slabs is untested.", "warnings": ["Nothing tests how far the two crystals would react in time, or whether this interface could be grown. Other faces, endings or oxygen contents can give very different values."], "caution": "Some of these results are doubtful; see the notes after them.", "substrate": {"formula": "CaZn2P2", "space_group": "P-3m1", "lattice_lengths_A": [4.004, 4.004, 6.79], "face": "(10-11)", "cells_in_the_ending": 1, "outer_planes_before_relaxing": "Zn, CaP at 0.8 Å, P at 1.1 Å, Zn at 1.9 Å", "on_the_relaxed_bare_face": "each element's outermost atom lies at a depth of 0.0 Å for Zn, 0.1 Å for P and 0.4 Å for Ca", "hse06_gap_eV": 1.5, "r2scan_rvv10_gap_without_spin_orbit_coupling_eV": 1.08, "spin_orbit_coupling_included": true, "bare_ionisation_energy_eV": 4.21, "bare_electron_affinity_eV": 2.71}, "film": {"formula": "BaZnF4", "space_group": "Cmc2_1", "lattice_lengths_A": [4.213, 14.326, 5.765], "face": "(110)", "cells_in_the_ending": 1, "outer_planes_before_relaxing": "F, Zn at 0.5 Å, F₂ at 0.9 Å, BaF at 1.7 Å (the cut goes through a plane of ZnF₂, and leaves it partly filled, with F)", "on_the_relaxed_bare_face": "each element's outermost atom lies at a depth of 0.0 Å for F, 0.7 Å for Zn and 1.6 Å for Ba", "note": "The lattice lengths are the unstrained crystal's, and the bare levels the strained film's.", "hse06_gap_eV": 7.17, "r2scan_rvv10_gap_without_spin_orbit_coupling_eV": 5.39, "spin_orbit_coupling_included": true, "bare_ionisation_energy_eV": 8.85, "bare_electron_affinity_eV": 1.69}, "fit": "2 cells of BaZnF₄(110) on 3 of CaZn₂P₂(10-11), with [1-1-2] along [1-10-1], in 91.6 Å² and 240 atoms; the film is strained by +4.2% and +2.1% in the plane and −2.4% along its normal", "values": {"valence_offset_eV": -4.58, "conduction_offset_eV": 1.09, "work_of_separation_J_per_m2": 0.89, "shortest_distance_across_A": 2.11, "interface_dipole_eV": 0.06, "alignment": "straddling (type I), with the lower conduction edge in CaZn₂P₂ and the higher valence edge in CaZn₂P₂"}, "standard_errors": {}, "definitions": {"valence_offset_eV": "The film's valence edge less the substrate's.", "conduction_offset_eV": "The film's conduction edge less the substrate's.", "work_of_separation_J_per_m2": "The energy to part the interface into two relaxed slabs, with the film still strained.", "shortest_distance_across_A": "The shortest distance between an atom of the substrate and one of the film.", "interface_dipole_eV": "How far joining raises the film's levels against the substrate's, from where a common vacuum level puts them."}, "search": ["the learned potential PET-MAD, with D3's dispersion, relaxed 32 placings of 2 pairs of endings, and has a work of separation of 0.97 J/m² for this one", "CaZn₂P₂ ends, before relaxing and in one cell of its face, in Zn, CaP at 0.8 Å, P at 1.1 Å, Zn at 1.9 Å", "BaZnF₄ ends, before relaxing and in one cell of its face, in F, Zn at 0.5 Å, F₂ at 0.9 Å, BaF at 1.7 Å (the cut goes through a plane of ZnF₂, and leaves it partly filled, with F)"], "other_endings": ["in the same DFT with BaZnF₄ ending in BaF, F₂ at 1.0 Å, ZnF at 1.5 Å, ZnF at 1.9 Å, which ranks 0.24 J/m² behind: valence offset −4.90 eV, conduction offset +0.77 eV, dipole −1.44 eV and work of separation 0.69 J/m², with a bare ionisation energy of 7.67 eV for BaZnF₄ and F–Zn nearest across (its joined cell's furthest atom, of Ca, moved 1.15 Å)"], "bonding": "shortest distance across 2.11 Å (F–Zn, the film's atom first); contacts within 1.17 times their covalent radii and 0.7 Å of both atoms' shortest: F–Ca 4.4 per nm² at 2.28–2.31 Å, Zn–P 2.2 per nm² at 2.33 Å, Ba–P 2.2 per nm² at 3.48–3.57 Å", "structure": {"cell_A": [[-6.006, -7.624, 0.0], [6.006, -7.624, 0.0], [0.0, 0.0, 57.6]], "symbols": "Zn P Ca P Zn Zn P Ca P Zn Zn P Ca P Zn Zn P Ca P Zn Zn P Ca P Zn Zn P Ca P Zn Zn P Ca P Zn Zn P Ca P Zn Zn P Ca P Zn Zn P Ca P Zn Zn P Ca P Zn Zn P Ca P Zn Zn P Ca P Zn Zn P Ca P Zn Zn P Ca P Zn Zn P Ca P Zn Zn P Ca P Zn Zn P Ca P Zn Zn P Ca P Zn Zn P Ca P Zn Zn P Ca P Zn Zn P Ca P Zn Zn P Ca P Zn Zn P Ca P Zn F Zn F F Ba F F Ba F F Zn F F Zn F F Ba F F Ba F F Zn F F Zn F F Ba F F Ba F F Zn F F Zn F F Ba F F Ba F F Zn F F Zn F F Ba F F Ba F F Zn F F Zn F F Ba F F Ba F F Zn F F Zn F F Ba F F Ba F F Zn F F Zn F F Ba F F Ba F F Zn F F Zn F F Ba F F Ba F F Zn F F Zn F F Ba F F Ba F F Zn F", "substrate_atoms": 120, "positions_from_the_learned_potential_A": [[-0.0, -6.7, 6.83], [-2.0, -5.52, 6.99], [-0.0, -3.42, 7.27], [4.0, -8.96, 7.41], [-0.0, -0.29, 8.28], [-2.0, -5.15, 9.41], [-0.0, -3.97, 10.12], [4.0, -9.47, 10.35], [-2.0, -7.36, 10.6], [0.0, -6.19, 11.27], [0.0, -3.53, 12.5], [4.0, -10.0, 13.21], [0.0, -0.26, 13.43], [0.0, -5.77, 13.64], [-2.0, -4.61, 14.35], [4.0, -9.58, 15.59], [0.0, -0.8, 16.3], [0.0, -6.31, 16.52], [-2.0, -4.19, 16.73], [0.0, -3.04, 17.44], [-0.0, -0.38, 18.68], [0.0, -6.85, 19.39], [-2.0, -4.73, 19.6], [-0.0, -2.61, 19.82], [4.0, -9.08, 20.53], [-0.0, -6.42, 21.77], [-2.0, -5.27, 22.48], [0.0, -3.15, 22.69], [4.0, -8.66, 22.91], [-2.0, -7.51, 23.62], [-2.0, -4.89, 24.87], [0.01, -3.72, 25.56], [4.0, -9.23, 25.77], [-2.0, -7.1, 26.02], [-0.0, -5.98, 26.68], [0.04, -3.11, 27.87], [4.0, -9.7, 28.65], [-1.98, -7.7, 29.65], [-0.0, -5.44, 29.08], [-2.02, -4.27, 29.36], [4.0, -6.7, 6.83], [2.0, -5.52, 6.99], [-2.01, -11.05, 7.27], [-4.01, -8.96, 7.41], [-2.0, -7.92, 8.28], [2.0, -5.15, 9.41], [-2.0, -11.59, 10.12], [-4.01, -9.47, 10.35], [2.0, -7.36, 10.6], [4.0, -6.19, 11.27], [-2.0, -11.15, 12.5], [-4.0, -10.0, 13.21], [-2.0, -7.88, 13.43], [4.0, -5.77, 13.64], [2.0, -4.61, 14.35], [-4.0, -9.58, 15.59], [-2.0, -8.42, 16.3], [4.0, -6.31, 16.52], [2.0, -4.19, 16.73], [-2.0, -10.66, 17.44], [-2.0, -8.0, 18.68], [4.0, -6.85, 19.39], [2.0, -4.73, 19.6], [-2.0, -10.24, 19.82], [-4.0, -9.08, 20.53], [4.0, -6.42, 21.77], [2.0, -5.27, 22.48], [-2.0, -10.78, 22.69], [-4.0, -8.66, 22.91], [2.0, -7.51, 23.62], [2.01, -4.85, 24.86], [-2.0, -11.27, 25.5], [-3.99, -9.19, 25.79], [2.0, -7.1, 25.98], [4.0, -5.91, 26.59], [-2.0, -10.71, 27.83], [-3.99, -9.65, 28.71], [2.08, -7.62, 28.94], [4.01, -5.51, 28.88], [2.13, -4.27, 29.39], [-4.0, -6.7, 6.83], [-0.0, -13.14, 6.99], [2.0, -11.05, 7.27], [-0.0, -8.96, 7.41], [2.0, -7.92, 8.28], [0.0, -12.77, 9.41], [2.0, -11.59, 10.12], [-0.0, -9.47, 10.35], [-0.0, -14.98, 10.6], [-4.0, -6.19, 11.27], [2.0, -11.15, 12.5], [0.0, -10.0, 13.21], [2.0, -7.88, 13.43], [-4.0, -5.77, 13.64], [0.0, -12.24, 14.35], [0.0, -9.58, 15.59], [2.0, -8.42, 16.3], [-4.0, -6.31, 16.52], [0.0, -11.81, 16.73], [2.0, -10.66, 17.44], [2.0, -8.0, 18.68], [-4.0, -6.85, 19.39], [0.0, -12.35, 19.6], [2.0, -10.24, 19.82], [0.0, -9.08, 20.53], [-4.0, -6.42, 21.77], [0.0, -12.89, 22.48], [2.0, -10.78, 22.69], [-0.0, -8.66, 22.91], [0.0, -15.13, 23.62], [-0.01, -12.47, 24.86], [1.99, -11.34, 25.56], [-0.01, -9.18, 25.79], [-0.01, -14.73, 25.97], [-4.0, -5.98, 26.68], [1.97, -10.72, 27.87], [-0.0, -9.63, 28.69], [5.93, -7.62, 28.9], [-4.02, -5.45, 29.08], [-0.12, -11.87, 29.37], [-2.05, -7.09, 50.77], [-2.01, -5.38, 50.04], [-0.55, -11.82, 49.92], [2.73, -3.96, 49.89], [-1.83, -9.19, 49.2], [0.46, -7.95, 48.7], [-2.38, -6.09, 48.21], [1.09, -4.97, 48.01], [-0.35, -10.45, 47.39], [-3.59, -9.93, 47.37], [0.78, -8.83, 46.94], [-1.27, -8.14, 46.64], [-4.18, -7.23, 46.39], [-2.22, -6.46, 46.2], [-0.58, -5.36, 45.97], [-3.38, -4.85, 45.81], [-1.98, -10.31, 45.2], [0.67, -9.31, 44.9], [-2.33, -7.17, 44.3], [1.02, -6.19, 44.02], [-0.41, -11.61, 43.42], [2.41, -3.55, 43.29], [0.78, -10.08, 42.97], [-1.16, -9.22, 42.74], [-4.16, -8.47, 42.51], [-2.22, -7.6, 42.29], [-0.59, -6.52, 41.97], [-3.42, -6.07, 41.83], [-1.98, -11.5, 41.23], [0.67, -10.52, 40.96], [-2.33, -8.38, 40.36], [1.02, -7.4, 40.08], [-0.41, -5.2, 39.48], [-3.6, -4.76, 39.34], [0.78, -11.3, 39.03], [-1.16, -10.43, 38.8], [-4.16, -9.68, 38.57], [-2.22, -8.81, 38.34], [-0.59, -7.73, 38.02], [-3.42, -7.28, 37.89], [-1.98, -5.08, 37.29], [0.67, -11.73, 37.01], [-2.33, -9.59, 36.41], [1.09, -8.59, 36.18], [-0.33, -6.37, 35.58], [-3.64, -5.93, 35.53], [0.81, -4.84, 35.11], [-1.08, -11.66, 34.63], [1.85, -3.27, 34.54], [-2.17, -9.96, 34.46], [-0.6, -8.71, 34.21], [-3.5, -8.42, 34.12], [-2.07, -6.33, 33.54], [0.36, -5.37, 33.06], [-2.1, -10.12, 32.48], [0.74, -9.78, 32.29], [-0.64, -7.52, 31.49], [-3.35, -7.49, 31.43], [0.71, -5.98, 31.27], [-0.16, -12.08, 31.4], [3.96, -7.09, 50.77], [3.99, -5.38, 50.04], [-0.55, -4.2, 49.92], [2.73, -11.58, 49.89], [4.18, -9.19, 49.2], [-5.54, -7.95, 48.7], [3.63, -6.09, 48.21], [1.09, -12.59, 48.01], [-0.35, -2.83, 47.39], [2.41, -9.93, 47.37], [0.78, -1.2, 46.94], [4.73, -8.14, 46.64], [1.83, -7.23, 46.39], [3.79, -6.46, 46.2], [-0.58, -12.99, 45.97], [2.63, -4.85, 45.81], [-1.98, -2.68, 45.2], [0.67, -1.68, 44.9], [3.67, -7.17, 44.3], [1.02, -13.81, 44.02], [-0.41, -3.99, 43.42], [2.41, -11.17, 43.29], [0.78, -2.46, 42.97], [-1.16, -1.59, 42.74], [1.84, -8.47, 42.51], [3.78, -7.6, 42.29], [-0.59, -14.14, 41.97], [2.59, -6.07, 41.83], [-1.98, -3.87, 41.23], [0.67, -2.9, 40.96], [3.67, -8.38, 40.36], [-4.98, -7.4, 40.08], [-0.41, -12.83, 39.48], [2.41, -4.76, 39.34], [0.78, -3.67, 39.03], [-1.16, -2.8, 38.8], [1.84, -9.68, 38.57], [3.78, -8.81, 38.34], [5.41, -7.73, 38.02], [2.59, -7.28, 37.89], [-1.98, -12.71, 37.29], [0.67, -4.11, 37.01], [3.67, -9.59, 36.41], [-5.1, -8.68, 36.17], [-0.45, -14.06, 35.42], [2.48, -5.92, 35.2], [0.77, -12.5, 35.14], [-1.16, -3.99, 34.87], [1.67, -10.81, 34.63], [3.72, -10.11, 34.25], [-0.66, -1.34, 33.83], [2.61, -8.49, 33.82], [4.13, -6.41, 33.15], [1.16, -13.42, 33.16], [-2.68, -3.46, 32.54], [1.33, -2.11, 32.2], [-0.08, -15.11, 31.15], [2.07, -7.45, 31.18], [1.26, -13.6, 31.26], [2.18, -4.52, 31.43]], "relaxed_positions_A": [[-0.0, -6.7, 6.83], [-2.0, -5.52, 6.99], [-0.0, -3.42, 7.27], [4.0, -8.96, 7.41], [-0.0, -0.29, 8.28], [-2.0, -5.15, 9.41], [-0.0, -3.97, 10.12], [4.0, -9.47, 10.35], [-2.0, -7.36, 10.6], [0.0, -6.19, 11.27], [0.0, -3.53, 12.5], [4.0, -10.0, 13.21], [0.0, -0.26, 13.43], [0.0, -5.77, 13.64], [-2.0, -4.61, 14.35], [4.0, -9.58, 15.59], [0.0, -0.8, 16.3], [0.0, -6.31, 16.52], [-2.0, -4.19, 16.73], [0.0, -3.04, 17.44], [0.0, -0.38, 18.68], [0.0, -6.85, 19.39], [-2.0, -4.73, 19.6], [0.0, -2.61, 19.82], [4.0, -9.08, 20.53], [0.0, -6.42, 21.77], [-2.0, -5.27, 22.48], [0.0, -3.15, 22.69], [4.0, -8.66, 22.91], [-2.0, -7.51, 23.62], [-2.0, -4.88, 24.86], [0.01, -3.72, 25.58], [4.0, -9.22, 25.77], [-2.0, -7.09, 26.04], [-0.01, -5.98, 26.67], [0.03, -3.09, 27.88], [4.01, -9.69, 28.72], [-1.98, -7.69, 29.62], [-0.01, -5.44, 29.11], [-2.02, -4.26, 29.42], [4.0, -6.7, 6.83], [2.0, -5.52, 6.99], [-2.01, -11.05, 7.27], [-4.01, -8.96, 7.41], [-2.0, -7.92, 8.28], [2.0, -5.15, 9.41], [-2.0, -11.59, 10.12], [-4.01, -9.47, 10.35], [2.0, -7.36, 10.6], [4.0, -6.19, 11.27], [-2.0, -11.15, 12.5], [-4.0, -10.0, 13.21], [-2.0, -7.88, 13.43], [4.0, -5.77, 13.64], [2.0, -4.61, 14.35], [-4.0, -9.58, 15.59], [-2.0, -8.42, 16.3], [4.0, -6.31, 16.52], [2.0, -4.19, 16.73], [-2.0, -10.66, 17.44], [-2.0, -8.0, 18.68], [4.0, -6.85, 19.39], [2.0, -4.73, 19.6], [-2.0, -10.24, 19.82], [-4.0, -9.08, 20.53], [4.0, -6.42, 21.77], [2.0, -5.27, 22.48], [-2.0, -10.78, 22.69], [-4.0, -8.66, 22.91], [2.0, -7.51, 23.62], [2.01, -4.84, 24.85], [-2.0, -11.28, 25.52], [-3.99, -9.18, 25.78], [2.0, -7.09, 25.99], [4.0, -5.91, 26.62], [-2.0, -10.7, 27.84], [-4.0, -9.65, 28.72], [2.07, -7.6, 28.92], [4.01, -5.52, 28.93], [2.12, -4.28, 29.38], [-4.0, -6.7, 6.83], [-0.0, -13.14, 6.99], [2.0, -11.05, 7.27], [-0.0, -8.96, 7.41], [2.0, -7.92, 8.28], [0.0, -12.77, 9.41], [2.0, -11.59, 10.12], [-0.0, -9.47, 10.35], [-0.0, -14.98, 10.6], [-4.0, -6.19, 11.27], [2.0, -11.15, 12.5], [0.0, -10.0, 13.21], [2.0, -7.88, 13.43], [-4.0, -5.77, 13.64], [0.0, -12.24, 14.35], [0.0, -9.58, 15.59], [2.0, -8.42, 16.3], [-4.0, -6.31, 16.52], [0.0, -11.81, 16.73], [2.0, -10.66, 17.44], [2.0, -8.0, 18.68], [-4.0, -6.85, 19.39], [0.0, -12.35, 19.6], [2.0, -10.24, 19.82], [0.0, -9.08, 20.53], [-4.0, -6.42, 21.77], [0.0, -12.89, 22.48], [2.0, -10.78, 22.69], [0.0, -8.66, 22.91], [0.0, -15.13, 23.62], [-0.01, -12.47, 24.85], [2.0, -11.34, 25.58], [-0.01, -9.17, 25.78], [-0.0, -14.72, 25.98], [-4.0, -5.98, 26.67], [1.98, -10.71, 27.88], [0.0, -9.63, 28.72], [5.94, -7.6, 28.89], [-4.01, -5.44, 29.1], [-0.11, -11.88, 29.36], [-2.04, -7.1, 50.73], [-2.01, -5.39, 50.0], [-0.54, -11.83, 49.88], [2.74, -3.97, 49.85], [-1.82, -9.2, 49.15], [0.47, -7.96, 48.66], [-2.38, -6.1, 48.17], [1.09, -4.98, 47.97], [-0.35, -10.46, 47.35], [-3.59, -9.94, 47.33], [0.78, -8.84, 46.9], [-1.27, -8.15, 46.6], [-4.18, -7.24, 46.35], [-2.21, -6.47, 46.16], [-0.58, -5.37, 45.93], [-3.37, -4.86, 45.77], [-1.98, -10.32, 45.16], [0.68, -9.32, 44.86], [-2.33, -7.18, 44.26], [1.02, -6.2, 43.98], [-0.41, -11.62, 43.38], [2.41, -3.56, 43.25], [0.79, -10.09, 42.93], [-1.16, -9.22, 42.7], [-4.16, -8.48, 42.47], [-2.22, -7.61, 42.25], [-0.59, -6.52, 41.93], [-3.41, -6.08, 41.79], [-1.98, -11.5, 41.19], [0.68, -10.53, 40.91], [-2.33, -8.39, 40.32], [1.02, -7.41, 40.03], [-0.41, -5.21, 39.44], [-3.6, -4.77, 39.3], [0.79, -11.31, 38.99], [-1.16, -10.44, 38.76], [-4.16, -9.69, 38.53], [-2.22, -8.82, 38.3], [-0.59, -7.74, 37.98], [-3.41, -7.29, 37.85], [-1.98, -5.09, 37.25], [0.68, -11.74, 36.97], [-2.33, -9.6, 36.37], [1.11, -8.58, 36.09], [-0.35, -6.39, 35.58], [-3.64, -5.94, 35.52], [0.8, -4.86, 35.05], [-1.1, -11.68, 34.63], [1.86, -3.28, 34.52], [-2.16, -9.98, 34.4], [-0.6, -8.73, 34.17], [-3.49, -8.43, 34.1], [-2.08, -6.33, 33.5], [0.37, -5.43, 33.09], [-2.1, -10.15, 32.45], [0.76, -9.78, 32.21], [-0.66, -7.52, 31.5], [-3.35, -7.49, 31.44], [0.71, -5.99, 31.26], [-0.17, -12.12, 31.46], [3.96, -7.1, 50.73], [3.99, -5.39, 50.0], [-0.54, -4.21, 49.88], [2.74, -11.59, 49.85], [4.18, -9.2, 49.15], [-5.54, -7.96, 48.66], [3.63, -6.1, 48.17], [1.09, -12.6, 47.97], [-0.35, -2.84, 47.35], [2.42, -9.94, 47.33], [0.78, -1.21, 46.9], [4.74, -8.15, 46.6], [1.83, -7.24, 46.35], [3.79, -6.47, 46.16], [-0.58, -12.99, 45.93], [2.63, -4.86, 45.77], [-1.98, -2.69, 45.16], [0.68, -1.69, 44.86], [3.68, -7.18, 44.26], [1.02, -13.82, 43.98], [-0.41, -4.0, 43.38], [2.41, -11.18, 43.25], [0.79, -2.47, 42.93], [-1.16, -1.6, 42.7], [1.85, -8.48, 42.47], [3.79, -7.61, 42.25], [-0.59, -14.15, 41.93], [2.59, -6.08, 41.79], [-1.98, -3.88, 41.19], [0.68, -2.9, 40.91], [3.68, -8.39, 40.32], [-4.98, -7.41, 40.03], [-0.41, -12.84, 39.44], [2.41, -4.77, 39.3], [0.79, -3.68, 38.99], [-1.16, -2.81, 38.76], [1.85, -9.69, 38.53], [3.79, -8.82, 38.3], [5.41, -7.74, 37.98], [2.59, -7.29, 37.85], [-1.98, -12.72, 37.25], [0.68, -4.12, 36.97], [3.68, -9.6, 36.37], [-5.11, -8.7, 36.09], [-0.46, -14.07, 35.4], [2.47, -5.95, 35.19], [0.77, -12.52, 35.07], [-1.16, -4.0, 34.87], [1.67, -10.82, 34.6], [3.72, -10.14, 34.19], [-0.65, -1.38, 33.81], [2.63, -8.5, 33.79], [4.1, -6.36, 33.04], [1.16, -13.44, 33.18], [-2.68, -3.54, 32.53], [1.33, -2.12, 32.14], [-0.09, -15.12, 31.17], [2.07, -7.47, 31.19], [1.25, -13.6, 31.25], [2.19, -4.57, 31.48]], "largest_force_eV_per_A": 0.078}, "notes_on_the_results": {"warnings": ["In the slab of BaZnF₄, the elements' potentials have shifted from the bulk's by amounts that differ by 0.26 eV, and their mean places its edges.", "BaZnF₄'s bare levels, and so the dipole, are those of its partly filled plane, and may be far from a real surface's. So may the line-up, where the crystals hardly bond.", "The joined cell has rearranged, moving an atom of F in BaZnF₄ by 2.2 Å, and another search could end elsewhere."]}, "run_times": ["structure search with the learned potential PET-MAD and D3 (240 atoms): 724 s on 16 vCPUs (AMD EPYC).", "r²SCAN+rVV10 potentials and edges of a bulk crystal in our DFT code, 2 runs (5 to 12 atoms): 6 s each on 16 vCPUs (AMD EPYC).", "HSE06 band edges of a bulk crystal in our DFT code, 2 runs (5 to 12 atoms): 8 to 31 s each on 16 vCPUs (AMD EPYC, Intel Xeon).", "r²SCAN+rVV10 relaxation of a slab in our DFT code, 5 runs (120 to 240 atoms): 111 to 3,198 s each on 16 vCPUs (Intel Xeon).", "r²SCAN+rVV10 single point of a slab in our DFT code, 5 runs (120 to 240 atoms): 34 to 347 s each on 16 vCPUs (AMD EPYC, Intel Xeon)."]}